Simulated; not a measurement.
{"material": "Fddd TiGe₂(001) on C2/c Nb₂O₅(100)", "family": "metals on semiconductors and insulators", "design": {"substrate": "Nb2O5", "film": "TiGe2", "fit": 1}, "method": "One abrupt interface between two stoichiometric slabs in vacuum, at 0 K, with the film strained to the substrate. Indices are on the axes of each space group's standard setting. Each crystal was relaxed beforehand in r²SCAN+rVV10 in VASP. The learned potential PET-MAD ranked its faces and endings, and with D3 chose the arrangement, and but for magnetic metals and some other magnets set the film's thinning and inner displacements and each slab's far face, which DFT holds as they are. r²SCAN+rVV10 in our DFT code (PAW, 480 eV, dipole correction) relaxed up to 6 Å on each side of the interface, and the same atoms of each slab alone, for up to three pairs of endings. The values are those of the pair with the highest work of separation less the cost of its two cuts, which is the potential's less what the bare slabs gain in DFT. Band edges are those of the unstrained bulk crystals in HSE06, plus any spin–orbit shift from r²SCAN in VASP, lined up by the atoms' potentials in each slab's middle, and followed to the interface along any field there.", "check_against_measurements": {"summary": "The barriers were compared with published measurements on 249 pairs, whatever face was measured and with a pair's two barriers related by its measured gap, and were 0.45 eV off for electrons and 0.53 for holes (root mean square), with the largest misses on wide gaps. Their differences between two substrates under one metal beat predicting none, though for electrons only narrowly without the gaps of over 5 eV, but those between two metals on one substrate didn't: they were 0.44 eV off against 0.38, though 70% of those measured at 0.2 eV or more had the right sign. The works were compared with those of 62 pairs, mostly from liquid drops on ceramics or glass and then raised by 28% (the median by which the solid metals' calculated surface energies exceed their liquids' measured surface tensions), and were 0.76 J/m² too high on average, most of all on nitrides, SiC and diamond, and their differences were worse than predicting none (1.04 against 0.54 J/m²). The dipole is unchecked. Where two metals' barriers were calculated to differ by 0.65 eV or more, the measured difference was typically a third of that, so a ranking of metals is the calculation's, and may not hold in real contacts. The 25 electron barriers that were calculated at 0.6 eV or less, with 1.5 eV or more for holes, were 0.5 eV too low on average. About a fifth of the library was added after this comparison: most of its magnets, ordered alloys and semimetals, every crystal of over 24 atoms, and those with Pr, Nd or a noble gas. Eleven electron barriers with those metals, seven of them Cr's, were then 0.77 eV off, or 0.43 without Cr on BN, which was 2.2 eV too low. Three more were stopped unfinished.", "properties": {"electron barrier": {"bar": "missed, with an error in a change of substrate of 0.63 eV, against a bar of 0.40 and 1.31 for predicting no change", "least_change_taken_as_resolved": "0.65 eV"}, "hole barrier": {"bar": "missed, with an error in a change of substrate of 0.80 eV, against a bar of 0.40 and 1.71 for predicting no change", "least_change_taken_as_resolved": "0.8 eV"}}, "failed": {"a barrier's change between two metals on one substrate": "an error of 0.44 eV, against a bar of 0.40 and 0.38 for predicting no change", "work of separation": "an error in a change of 1.04 J/m², against a bar of 0.45 and 0.54 for predicting no change"}}, "known_limit": "Against measurements of liquid metals on crystals with a gap, this method's works of separation did worse than predicting no change. They are those of ideal, clean faces, and can be many times the measured ones, above all on diamond, SiC and nitrides. Our DFT code often warns that a k-mesh, which is shifted off Γ, lacks the crystal's symmetry. For 107 bulk crystals with that warning, the HSE06 gaps were within 0.1 eV of VASP's. Its effect on the slabs is untested.", "warnings": ["Nothing tests how far the two crystals would react in time, or whether this interface could be grown. Other faces, endings or oxygen contents can give very different values."], "caution": "Some of these results are doubtful; see the notes after them.", "substrate": {"formula": "Nb2O5", "space_group": "C2/c", "lattice_lengths_A": [12.77, 4.868, 5.545], "face": "(100)", "cells_in_the_ending": 1, "outer_planes_before_relaxing": "O₂, Nb₂ at 0.8 Å, O₂ at 1.2 Å, O₂ at 2.5 Å", "on_the_relaxed_bare_face": "each element's outermost atom lies at a depth of 0.0 Å for O and 0.8 Å for Nb", "hse06_gap_eV": 4.11, "r2scan_rvv10_gap_without_spin_orbit_coupling_eV": 3.09, "spin_orbit_coupling_included": true, "bare_ionisation_energy_eV": 8.77, "bare_electron_affinity_eV": 4.67}, "film": {"formula": "TiGe2", "space_group": "Fddd", "lattice_lengths_A": [5.016, 8.589, 8.74], "face": "(001)", "cells_in_the_ending": 1, "outer_planes_before_relaxing": "TiGe₂, TiGe₂ at 2.2 Å", "on_the_relaxed_bare_face": "each element's outermost atom lies at a depth of 0.0 Å for Ge and 0.2 Å for Ti", "note": "The lattice lengths are the unstrained crystal's, and the bare levels the strained film's.", "bare_work_function_eV": 4.12}, "fit": "4 cells of TiGe₂(001) on 3 of Nb₂O₅(100), with [100] along [010], in 81.0 Å² and 198 atoms; the film is strained by −2.9% and −3.2% in the plane and +2.0% along its normal", "values": {"electron_barrier_eV": 0.75, "hole_barrier_eV": 3.36, "work_of_separation_J_per_m2": 1.32, "shortest_distance_across_A": 1.91, "interface_dipole_eV": -1.3}, "standard_errors": {}, "definitions": {"electron_barrier_eV": "The substrate's conduction edge less the Fermi level.", "hole_barrier_eV": "The Fermi level less the substrate's valence edge.", "work_of_separation_J_per_m2": "The energy to part the interface into two relaxed slabs, with the film still strained.", "shortest_distance_across_A": "The shortest distance between an atom of the substrate and one of the film.", "interface_dipole_eV": "How far joining raises the film's levels against the substrate's, from where a common vacuum level puts them."}, "search": ["the learned potential PET-MAD, with D3's dispersion, relaxed 32 placings, and has a work of separation of 1.38 J/m² for this one", "Nb₂O₅ ends, before relaxing and in one cell of its face, in O₂, Nb₂ at 0.8 Å, O₂ at 1.2 Å, O₂ at 2.5 Å", "TiGe₂ ends, before relaxing and in one cell of its face, in TiGe₂, TiGe₂ at 2.2 Å"], "other_endings": [], "bonding": "shortest distance across 1.91 Å (Ti–O, the film's atom first); contacts within 1.17 times their covalent radii and 0.7 Å of both atoms' shortest: Ti–O 4.9 per nm² at 1.91–1.96 Å, Ge–Nb 7.4 per nm² at 2.70–3.27 Å", "structure": {"cell_A": [[4.868, 0.0, 0.0], [0.0, 16.634, 0.0], [0.0, 0.0, 44.8]], "symbols": "O O Nb Nb O O O O O O Nb Nb O O O O Nb Nb O O O O O O Nb Nb O O O O Nb Nb O O O O O O Nb Nb O O O O Nb Nb O O O O O O Nb Nb O O O O Nb Nb O O O O O O Nb Nb O O O O Nb Nb O O O O O O Nb Nb O O O O Nb Nb O O O O O O Nb Nb O O O O Nb Nb O O O O O O Nb Nb O O O O Nb Nb O O O O O O Nb Nb O O Ti Ge Ge Ti Ge Ge Ti Ge Ge Ti Ge Ge Ti Ge Ge Ti Ge Ge Ti Ge Ge Ti Ge Ge Ti Ge Ge Ti Ge Ge Ti Ge Ge Ti Ge Ge Ti Ge Ge Ti Ge Ge Ti Ge Ge Ti Ge Ge Ti Ge Ge Ti Ge Ge Ti Ge Ge Ti Ge Ge Ti Ge Ge Ti Ge Ge Ti Ge Ge Ti Ge Ge", "substrate_atoms": 126, "positions_from_the_learned_potential_A": [[0.14, 5.12, 7.03], [4.73, 2.35, 7.03], [1.08, 3.54, 7.83], [3.78, 0.77, 7.83], [2.33, 2.12, 7.81], [2.54, 4.9, 7.81], [4.35, 0.87, 9.62], [0.51, 3.64, 9.62], [2.71, 2.78, 10.95], [2.15, 5.55, 10.95], [3.68, 1.32, 11.36], [1.18, 4.09, 11.36], [4.52, 4.97, 12.16], [0.35, 2.2, 12.16], [2.79, 1.14, 13.25], [2.08, 3.91, 13.25], [3.61, 4.81, 14.07], [1.26, 2.03, 14.07], [4.59, 3.34, 14.45], [0.28, 0.57, 14.45], [1.95, 2.5, 15.79], [2.92, 5.27, 15.79], [0.28, 4.43, 17.13], [4.59, 1.66, 17.13], [1.26, 2.97, 17.51], [3.61, 0.19, 17.51], [2.08, 1.09, 18.33], [2.79, 3.86, 18.33], [0.32, 2.81, 19.46], [4.49, 0.02, 19.41], [1.19, 0.9, 20.15], [3.66, 3.67, 20.31], [2.11, 4.98, 20.65], [2.67, 2.2, 20.65], [4.09, 4.05, 22.14], [0.38, 1.38, 21.91], [2.54, 0.32, 23.42], [2.04, 3.16, 23.56], [3.64, 4.23, 24.02], [1.13, 1.54, 23.56], [4.55, 2.54, 24.63], [0.2, 5.44, 24.04], [0.14, 10.67, 7.03], [4.73, 7.89, 7.03], [1.08, 9.08, 7.83], [3.78, 6.31, 7.83], [2.33, 7.67, 7.81], [2.54, 10.44, 7.81], [4.35, 6.41, 9.62], [0.51, 9.19, 9.62], [2.71, 8.32, 10.95], [2.15, 11.09, 10.95], [3.68, 6.86, 11.36], [1.18, 9.64, 11.36], [4.52, 10.52, 12.16], [0.35, 7.74, 12.16], [2.79, 6.69, 13.25], [2.08, 9.46, 13.25], [3.61, 10.35, 14.07], [1.26, 7.58, 14.07], [4.59, 8.89, 14.45], [0.28, 6.12, 14.45], [1.95, 8.04, 15.79], [2.92, 10.82, 15.79], [0.28, 9.97, 17.13], [4.59, 7.2, 17.13], [1.26, 8.51, 17.51], [3.61, 5.74, 17.51], [2.08, 6.63, 18.33], [2.79, 9.4, 18.33], [0.37, 8.34, 19.41], [4.5, 5.56, 19.46], [1.2, 6.44, 20.15], [3.67, 9.23, 20.15], [2.19, 10.52, 20.66], [2.77, 7.76, 20.61], [4.49, 9.72, 21.91], [0.57, 6.97, 21.9], [2.58, 6.02, 24.58], [2.37, 8.6, 23.43], [3.73, 9.87, 23.56], [1.15, 7.08, 23.65], [4.79, 8.22, 24.48], [0.25, 10.88, 24.67], [0.14, 16.21, 7.03], [4.73, 13.44, 7.03], [1.08, 14.63, 7.83], [3.78, 11.86, 7.83], [2.33, 13.21, 7.81], [2.54, 15.99, 7.81], [4.35, 11.96, 9.62], [0.51, 14.73, 9.62], [2.71, 13.87, 10.95], [2.15, 0.01, 10.95], [3.68, 12.41, 11.36], [1.18, 15.18, 11.36], [4.52, 16.06, 12.16], [0.35, 13.29, 12.16], [2.79, 12.23, 13.25], [2.08, 15.0, 13.25], [3.61, 15.89, 14.07], [1.26, 13.12, 14.07], [4.59, 14.43, 14.45], [0.28, 11.66, 14.45], [1.95, 13.59, 15.79], [2.92, 16.36, 15.79], [0.28, 15.52, 17.13], [4.59, 12.75, 17.13], [1.26, 14.06, 17.51], [3.61, 11.28, 17.51], [2.08, 12.18, 18.33], [2.79, 14.95, 18.33], [0.37, 13.88, 19.47], [4.55, 11.14, 19.47], [1.2, 12.0, 20.34], [3.67, 14.75, 20.14], [2.1, 16.06, 20.62], [2.76, 13.29, 20.65], [4.29, 15.28, 21.91], [0.79, 12.4, 22.17], [2.75, 11.44, 23.57], [2.19, 14.37, 24.57], [3.71, 15.39, 23.65], [1.19, 12.58, 24.08], [4.55, 13.69, 24.03], [0.15, 16.47, 24.42], [1.12, 0.17, 37.62], [1.02, 2.93, 37.77], [1.21, 5.7, 37.77], [4.77, 2.24, 35.43], [2.3, 3.61, 35.51], [4.8, 5.02, 35.5], [1.12, 4.32, 33.27], [1.1, 7.11, 33.27], [1.13, 1.53, 33.27], [2.33, 2.25, 31.06], [4.77, 3.61, 31.09], [2.33, 5.02, 31.1], [1.06, 0.16, 28.84], [1.08, 2.94, 28.85], [1.16, 5.73, 28.88], [2.45, 6.31, 26.57], [2.33, 3.63, 26.68], [4.83, 5.01, 26.73], [3.56, 4.32, 37.62], [3.45, 7.09, 37.77], [3.64, 9.86, 37.77], [2.34, 6.4, 35.43], [4.73, 7.77, 35.51], [2.37, 9.18, 35.5], [3.55, 8.48, 33.27], [3.54, 11.26, 33.27], [3.57, 5.69, 33.27], [4.78, 6.4, 31.08], [2.35, 7.78, 31.05], [4.8, 9.18, 31.05], [3.54, 4.32, 28.94], [3.6, 7.08, 28.87], [3.59, 9.83, 28.8], [0.04, 10.61, 26.6], [4.81, 7.66, 26.56], [2.53, 9.19, 26.55], [1.12, 8.48, 37.62], [1.02, 11.25, 37.77], [1.21, 14.01, 37.77], [4.77, 10.56, 35.43], [2.3, 11.92, 35.51], [4.8, 13.34, 35.5], [1.12, 12.63, 33.27], [1.1, 15.42, 33.27], [1.13, 9.85, 33.27], [2.36, 10.55, 31.04], [4.79, 11.91, 31.08], [2.33, 13.34, 31.09], [1.18, 8.5, 28.81], [1.17, 11.27, 28.83], [1.12, 14.05, 28.86], [2.28, 14.67, 26.54], [2.49, 11.92, 26.66], [4.78, 13.39, 26.72], [3.56, 12.64, 37.62], [3.45, 15.4, 37.77], [3.64, 1.54, 37.77], [2.34, 14.71, 35.43], [4.73, 16.08, 35.51], [2.37, 0.87, 35.5], [3.55, 0.16, 33.27], [3.54, 2.95, 33.27], [3.57, 14.01, 33.27], [4.76, 14.72, 31.07], [2.31, 16.11, 31.07], [4.74, 0.87, 31.05], [3.57, 12.65, 28.92], [3.51, 15.41, 28.88], [3.46, 1.53, 28.79], [4.69, 2.33, 26.58], [4.55, 16.1, 26.59], [2.19, 0.88, 26.55]], "relaxed_positions_A": [[0.14, 5.12, 7.03], [4.73, 2.35, 7.03], [1.08, 3.54, 7.83], [3.78, 0.77, 7.83], [2.33, 2.12, 7.81], [2.54, 4.9, 7.81], [4.35, 0.87, 9.62], [0.51, 3.64, 9.62], [2.71, 2.78, 10.95], [2.15, 5.55, 10.95], [3.68, 1.32, 11.36], [1.18, 4.09, 11.36], [4.52, 4.97, 12.16], [0.35, 2.2, 12.16], [2.79, 1.14, 13.25], [2.08, 3.91, 13.25], [3.61, 4.81, 14.07], [1.26, 2.03, 14.07], [4.59, 3.34, 14.45], [0.28, 0.57, 14.45], [1.95, 2.5, 15.79], [2.92, 5.27, 15.79], [0.28, 4.43, 17.13], [4.59, 1.66, 17.13], [1.26, 2.97, 17.51], [3.61, 0.19, 17.51], [2.08, 1.09, 18.33], [2.79, 3.86, 18.33], [0.33, 2.82, 19.45], [4.5, 0.03, 19.4], [1.18, 0.93, 20.18], [3.68, 3.71, 20.33], [2.13, 5.0, 20.62], [2.69, 2.22, 20.63], [4.13, 4.09, 22.13], [0.43, 1.4, 21.93], [2.63, 0.31, 23.42], [2.16, 3.13, 23.63], [3.73, 4.29, 24.07], [1.25, 1.51, 23.6], [4.67, 2.6, 24.67], [0.34, 5.41, 24.04], [0.14, 10.67, 7.03], [4.73, 7.89, 7.03], [1.08, 9.08, 7.83], [3.78, 6.31, 7.83], [2.33, 7.67, 7.81], [2.54, 10.44, 7.81], [4.35, 6.41, 9.62], [0.51, 9.19, 9.62], [2.71, 8.32, 10.95], [2.15, 11.09, 10.95], [3.68, 6.86, 11.36], [1.18, 9.64, 11.36], [4.52, 10.52, 12.16], [0.35, 7.74, 12.16], [2.79, 6.69, 13.25], [2.08, 9.46, 13.25], [3.61, 10.35, 14.07], [1.26, 7.58, 14.07], [4.59, 8.89, 14.45], [0.28, 6.12, 14.45], [1.95, 8.04, 15.79], [2.92, 10.82, 15.79], [0.28, 9.97, 17.13], [4.59, 7.2, 17.13], [1.26, 8.51, 17.51], [3.61, 5.74, 17.51], [2.08, 6.63, 18.33], [2.79, 9.4, 18.33], [0.37, 8.34, 19.39], [4.5, 5.57, 19.44], [1.19, 6.48, 20.17], [3.66, 9.28, 20.16], [2.2, 10.51, 20.69], [2.75, 7.77, 20.61], [4.51, 9.75, 21.86], [0.55, 6.95, 21.9], [2.7, 6.02, 24.59], [2.3, 8.66, 23.42], [3.7, 9.91, 23.5], [1.12, 7.16, 23.67], [4.64, 8.24, 24.24], [0.21, 10.76, 24.68], [0.14, 16.21, 7.03], [4.73, 13.44, 7.03], [1.08, 14.63, 7.83], [3.78, 11.86, 7.83], [2.33, 13.21, 7.81], [2.54, 15.99, 7.81], [4.35, 11.96, 9.62], [0.51, 14.73, 9.62], [2.71, 13.87, 10.95], [2.15, 0.01, 10.95], [3.68, 12.41, 11.36], [1.18, 15.18, 11.36], [4.52, 16.06, 12.16], [0.35, 13.29, 12.16], [2.79, 12.23, 13.25], [2.08, 15.0, 13.25], [3.61, 15.89, 14.07], [1.26, 13.12, 14.07], [4.59, 14.43, 14.45], [0.28, 11.66, 14.45], [1.95, 13.59, 15.79], [2.92, 16.36, 15.79], [0.28, 15.52, 17.13], [4.59, 12.75, 17.13], [1.26, 14.06, 17.51], [3.61, 11.28, 17.51], [2.08, 12.18, 18.33], [2.79, 14.95, 18.33], [0.37, 13.88, 19.46], [4.52, 11.12, 19.45], [1.14, 12.02, 20.44], [3.67, 14.75, 20.17], [2.12, 16.09, 20.61], [2.73, 13.31, 20.65], [4.33, 15.27, 21.9], [0.73, 12.35, 22.15], [2.73, 11.49, 23.69], [2.33, 14.49, 24.63], [3.83, 15.37, 23.7], [1.26, 12.55, 24.48], [4.68, 13.73, 24.12], [0.22, 16.55, 24.48], [1.26, 0.13, 37.74], [1.16, 2.9, 37.9], [1.34, 5.67, 37.89], [4.91, 2.21, 35.55], [2.44, 3.57, 35.64], [4.94, 4.99, 35.62], [1.26, 4.29, 33.4], [1.24, 7.07, 33.39], [1.27, 1.5, 33.39], [2.47, 2.22, 31.16], [4.91, 3.58, 31.21], [2.47, 4.99, 31.22], [1.19, 0.14, 28.9], [1.23, 2.92, 28.94], [1.29, 5.7, 28.96], [2.59, 6.28, 26.5], [2.45, 3.65, 26.78], [4.91, 4.99, 26.82], [3.7, 4.29, 37.74], [3.59, 7.06, 37.9], [3.78, 9.82, 37.89], [2.47, 6.36, 35.55], [4.87, 7.73, 35.64], [2.51, 9.15, 35.62], [3.69, 8.44, 33.4], [3.68, 11.23, 33.39], [3.71, 5.66, 33.39], [4.92, 6.36, 31.2], [2.5, 7.73, 31.21], [4.92, 9.15, 31.2], [3.68, 4.3, 29.05], [3.74, 7.08, 28.96], [3.73, 9.79, 28.91], [0.14, 10.6, 26.58], [5.08, 7.64, 26.75], [2.57, 9.09, 26.69], [1.26, 8.45, 37.74], [1.16, 11.21, 37.9], [1.34, 13.98, 37.89], [4.91, 10.52, 35.55], [2.44, 11.89, 35.64], [4.94, 13.31, 35.62], [1.26, 12.6, 33.4], [1.24, 15.39, 33.39], [1.27, 9.81, 33.39], [2.49, 10.52, 31.14], [4.91, 11.89, 31.19], [2.47, 13.32, 31.2], [1.31, 8.45, 29.01], [1.29, 11.23, 28.91], [1.24, 14.01, 28.94], [2.41, 14.62, 26.58], [2.56, 11.88, 26.74], [4.9, 13.37, 26.79], [3.7, 12.61, 37.74], [3.59, 15.37, 37.9], [3.78, 1.51, 37.89], [2.47, 14.68, 35.55], [4.87, 16.05, 35.64], [2.51, 0.83, 35.62], [3.69, 0.13, 33.4], [3.68, 2.91, 33.39], [3.71, 13.97, 33.39], [4.9, 14.69, 31.17], [2.45, 16.07, 31.17], [4.89, 0.85, 31.17], [3.7, 12.62, 29.0], [3.65, 15.4, 28.96], [3.62, 1.5, 28.89], [4.8, 2.36, 26.57], [4.7, 16.09, 26.68], [2.35, 0.94, 26.62]], "largest_force_eV_per_A": 0.061}, "notes_on_the_results": {"warnings": ["Alone, the slab of Nb₂O₅ has states deep in its gap, as a face that isn't fully reconstructed does. Its bare levels, the dipole and the work may therefore be far from a real surface's, and so may the line-up where the crystals hardly bond.", "The joined cell has rearranged, moving an atom of O in Nb₂O₅ by 1.3 Å, and another search could end elsewhere."]}, "run_times": ["structure search with the learned potential PET-MAD and D3 (198 atoms): 299 s on 16 vCPUs (Intel Xeon).", "r²SCAN+rVV10 potentials and edges of a bulk crystal in our DFT code (14 atoms): 8 s on 16 vCPUs (Intel Xeon).", "HSE06 band edges of a bulk crystal in our DFT code (14 atoms): 19 s on 16 vCPUs (Intel Xeon).", "r²SCAN+rVV10 relaxation of a slab in our DFT code, 3 runs (72 to 198 atoms): 140 to 2,299 s each on 16 vCPUs (AMD EPYC).", "r²SCAN+rVV10 single point of a slab in our DFT code (198 atoms): 214 s on 60 vCPUs (AMD EPYC).", "r²SCAN+rVV10 single point of a slab in our DFT code, 2 runs (72 to 126 atoms): 93 to 107 s each on 16 vCPUs (AMD EPYC)."]}